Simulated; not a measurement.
{"reaction": "Ni(tmeda)Cl2 + SiH3 → Ni(tmeda)Cl + SiH3Cl", "what": "Abstraction in the gas: SiH3 takes Cl from Ni.", "abbreviations": {"tmeda": "tetramethylethylenediamine, C6H16N2"}, "about": "One reaction of two uncharged molecules in the gas. The first is a precursor for atomic layer or chemical vapour deposition, a fragment of one or the product of its earlier exchanges, and the other a co-reactant, etchant, by-product or radical that it may meet. Such reactions run where doses overlap, and are only analogues of those on a surface. The reaction was listed by rule, so the same pair may react faster in another way, and its molecules may never have been made. Each is taken as a monomer, though some, such as BH3 and many of Al's, dimerise. Formulas show which atoms are joined, and no multiple bonds.", "method": {"program": "PySCF 2.15.1, in Gaussian basis sets with density fitting. Elements beyond Kr have scalar-relativistic core potentials, and lighter ones no relativity.", "search": "The learned potential OrbMol-v2 searched each molecule's shapes, conformers and spins. It sought the path from random guesses with the bonds half made, and by drawing the free molecules together, and followed each saddle down on both sides. Isomers of one complex are taken to interconvert freely.", "structures": "The lowest few forms of each molecule and the lowest path's saddles were relaxed in ωB97X-D3(BJ), in def2-TZVP with def2-SVP on C and H. So were that path's intermediates, and the reactants' complex and the deepest one where the potential binds them by over 34 kJ/mol, in one whole spin. That functional also gave the harmonic vibrations (by finite differences), the dipoles, the Mayer bond orders and the Hirshfeld charges, whose free atoms are spherical, spin-restricted Hartree–Fock ones. A structure that is marked as repeated is ωB97X-V's instead, as are its vibrations.", "energies": "Single points on those structures in def2-TZVPD, with no counterpoise correction. ωB97M-V is the main method, and each molecule has the spin that is lowest in it. Open shells are unrestricted, and so is a singlet saddle, pair's complex or molecule with a partly filled d shell, where ωB97X-D3(BJ) finds that lower. Those states were tested for stability only in that functional, from which the others start. The d⁰ molecules of Cr, Ru and Os were tested too, unless a doubt says otherwise, but are taken as open shells only where all four functionals prefer that by 8 kJ/mol or more, since exact exchange favours it. Other singlet molecules are restricted and untested. r²SCAN has no exact exchange, and usually puts barriers too low. Spin–orbit coupling is left out, but for the levels of free O, OH and halogen atoms, which are from separate first-order PBE0 runs in our DFT code.", "thermal_terms": "Ideal gases at 1 bar, of rigid rotors with unscaled harmonic vibrations, each in one conformer. The entropy of modes under about 100 cm⁻¹ is damped by Grimme's formula. All the methods share these terms.", "rates": "Transition-state theory from the free reactants over each saddle, with Eckart's tunnelling. That is in series with their meeting, as hard spheres 5 Å across, and with the products' parting, by detailed balance with such a meeting (or for a single product, with its falling apart at kT/h). They're forward rates, in the limit of high pressure, with any complex in a steady state. An error of 10 kJ/mol changes one eightfold at 300 °C. The shared entropies' error can be tenfold too, and isn't in the spread."}, "known_errors": ["Against measurements on small molecules, ωB97M-V missed three of our five marks. Its reaction enthalpies are off by 7 kJ/mol on average (8%) in 27 cases with no transition metal, which passed, and by 20 (24%) in 14 with one, which missed. Its 16 rates of abstraction are off threefold on average, which passed. Its 12 other rates are off twentyfold, and their changes between like cases by 106%, which missed. The worst are its only two of transition metals: Ti(NMe2)4 with NH3 is ten million times too slow, for no known reason, and Fe(CO)4 with H2, which changes spin, 20,000 times too fast. Its 20 activation energies are off by 7 kJ/mol (42%), which missed. In that order CCSD(T), which lacks that Ti case, is off by 6%, 16%, elevenfold, eightfold and 21%. Four more cases have no calculated rate. Nearly all the rates are of silanes and germanes, and none is of Mo, W, Ru, Rh or Ir, nor of an exchange between centres, a silylation, an addition to an oxo or a transfer of O.", "In 47 random cases with a rate, most of them small, a separate search from other random starts gave one over ten times higher in 1 (2%), by 300,000 times, and over ten times lower in 2.", "DFT refines only the potential's lowest saddle for a stage, unless that fails. "], "molecules": {"Ni(tmeda)Cl2": {"spin": "triplet", "reacting_bonds": ["Ni–Cl 2.21 Å, order 0.83"], "charges_e": ["Ni +0.28"], "dipole_D": 8.09, "symmetry_number": 2}, "SiH3": {"spin": "doublet", "dipole_D": 0.01, "symmetry_number": 3}, "Ni(tmeda)Cl": {"spin": "doublet", "charges_e": ["Ni -0.02"], "dipole_D": 9.25, "symmetry_number": 1}, "SiH3Cl": {"spin": "singlet", "reacting_bonds": ["Si–Cl 2.05 Å, order 1.13"], "charges_e": ["Si +0.34"], "dipole_D": 1.34, "symmetry_number": 3}}, "reaction_enthalpy_at_298_K_kJ_mol": {"ωB97M-V": -110.3, "PW6B95-D3(BJ)": -108.6, "PBE0-D3(BJ)": -94.3, "r²SCAN-D4": -78.6, "range": "31.7 kJ/mol, 32% of their mean size", "signs": "agree"}, "of_which_zero_point_kJ_mol": 5.5, "reaction_entropy_at_298_K_J_mol_K": 11.7, "ωB97M-V_reaction_free_energy_at_1_bar_kJ_mol": {"100 °C": -114.5, "200 °C": -115.2, "300 °C": -115.7, "400 °C": -116.1}, "paths": [{"whole_spin": "doublet", "tries": 208, "path": "The lowest found. A lower one may exist.", "stages": [{"repeated": "So it was repeated in ωB97X-V, which gave any structure and vibrations here. ", "saddle_between": "the reactants' complex and the products' complex, by descents on the potential, whose saddle is like this one", "imaginary_mode_cm-1": "96i", "enthalpy_over_the_free_reactants_at_298_K_kJ_mol": {"ωB97M-V": -107.5, "PW6B95-D3(BJ)": -109.3, "PBE0-D3(BJ)": -97.3, "r²SCAN-D4": -101.1, "range": "12.0 kJ/mol, 12% of their mean size", "signs": "agree"}, "of_which_zero_point_kJ_mol": 6.1, "entropy_at_298_K_J_mol_K": -167.3, "parting": ["Ni–Cl 2.28 Å, order 0.46"], "forming": ["Si–Cl 2.23 Å, order 0.75"], "other_bonds_between_the_two": ["Ni–Si 2.48 Å, order 0.43"], "charge_on_the_first_reactants_atoms_e": -0.04, "spin_on_them": 1.06, "structure_Å": "Ni 0.00 0.00 0.00; C 2.69 -0.58 -0.97; H 2.75 -1.12 -0.02; H 3.43 -0.99 -1.69; H 2.92 0.47 -0.76; N 1.32 -0.68 -1.53; C 1.27 0.05 -2.80; H 0.24 0.04 -3.20; H 1.95 -0.40 -3.55; H 1.57 1.09 -2.64; C 0.95 -2.09 -1.76; H 1.78 -2.63 -2.25; H 0.10 -2.10 -2.47; C 0.55 -2.81 -0.48; H 1.39 -2.78 0.24; H 0.35 -3.88 -0.70; N -0.60 -2.17 0.17; C -0.71 -2.58 1.57; H -1.56 -2.06 2.04; H 0.20 -2.29 2.11; H -0.87 -3.68 1.66; C -1.85 -2.46 -0.54; H -2.68 -1.92 -0.05; H -1.80 -2.12 -1.58; H -2.08 -3.54 -0.53; Cl -1.68 0.99 -1.19; Cl 1.06 0.38 1.90; Si -0.17 2.44 -0.42; H -0.58 2.84 0.94; H 1.30 2.34 -0.66; H -0.61 3.50 -1.37"}]}], "rates": {"°C": [100, 200, 300, 400], "log10_rate_constant_cm3_per_molecule_and_s": {"ωB97M-V": [-9.4, -9.3, -9.3, -9.2], "PW6B95-D3(BJ)": [-9.4, -9.3, -9.3, -9.2], "PBE0-D3(BJ)": [-9.4, -9.3, -9.3, -9.3], "r²SCAN-D4": [-9.4, -9.3, -9.3, -9.3], "range": [0.0, 0.0, 0.0, 0.1]}, "ωB97M-V_log10_chance_per_collision": [0.0, 0.0, 0.0, 0.0], "ωB97M-V_limited_at_300_°C_by": "the reactants' meeting, so this is only a ceiling, and the need to line up can make the real rate far lower", "ωB97M-V_tunnelling_factor_at_the_highest_saddle": [1.0, 1.0, 1.0, 1.0]}, "doubts": ["Some of these results are doubtful; see the notes after them."], "notes_on_the_results": {"doubts": ["Its highest saddle lies below the free reactants in electronic energy, where transition-state theory overstates the rate. No barrier was sought on the way into the complex before it."]}, "run_times": ["search over shapes, conformers and spins, with the learned potential OrbMol-v2, 2 runs (26 to 27 atoms): 34 to 150 s each on 16 vCPUs (AMD EPYC, Intel Xeon).", "ωB97X-D3(BJ) relaxations and vibrations, and single points in four functionals, in PySCF, 2 runs (26 to 27 atoms): 3,476 to 5,583 s each on 16 vCPUs (AMD EPYC, Intel Xeon).", "search over shapes, conformers and spins, with the learned potential OrbMol-v2, 2 runs (4 to 5 atoms): 12 s each on 4 vCPUs (AMD EPYC).", "ωB97X-D3(BJ) relaxations and vibrations, and single points in four functionals, in PySCF, 2 runs (4 to 5 atoms): 22 to 37 s each on 4 vCPUs (AMD EPYC).", "search for a reaction's path, with the learned potential OrbMol-v2, 2 runs (31 atoms): 1,207 to 1,522 s each on 16 vCPUs (AMD EPYC).", "ωB97X-D3(BJ) saddle search and vibrations, and single points in four functionals, in PySCF (31 atoms): 10,275 s on 16 vCPUs (AMD EPYC).", "ωB97X-V saddle search and vibrations, and single points in four functionals, in PySCF (31 atoms): 12,821 s on 32 vCPUs (AMD EPYC).", "ωB97X-D3(BJ) relaxation of a complex, its vibrations, and single points in four functionals, in PySCF, 2 runs (31 atoms): 7,684 to 10,268 s each on 16 vCPUs (AMD EPYC, Intel Xeon).", "ωB97X-V relaxation of a complex, its vibrations, and single points in four functionals, in PySCF (31 atoms): 8,198 s on 32 vCPUs (AMD EPYC)."]}